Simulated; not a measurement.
{"formula": "Ba3Sc2TeO9", "space_group": "P6_3mc", "property": "Bader charges", "method": {"name": "r²SCAN, with Bader's analysis of the density", "program": "our DFT code", "known_error": "In our tests on over 100 crystals, our DFT code's and VASP's mean charges of an element differed by 0.01 e in the median, and by about 0.3 e at most, in perchlorates, where our DFT code's match a calculation with all the electrons."}, "notes": ["Sites are numbered by element in the order of the structure's list, and are given only where an element's atoms differ by 0.05 e or more.", "A Bader charge is not an oxidation state: in a salt it's usually smaller, and in an alloy it also counts how the atoms share the space.", "Our own script averages the atoms' charges, and gives any maximum of the density on a bond between two like atoms of a non-metal or metalloid to those atoms.", "The values leave out spin–orbit coupling.", "The remaining notes are on the crystal's structure and ground state.", "The gap in r²SCAN is typically 20 to 30% too narrow, by our tests."], "values": {"mean_charges_e": {"Ba": 1.6, "Sc": 2.05, "Te": 3.37, "O": -1.37}, "charges_of_unlike_sites_e": {"Sc1": 2.09, "Sc2": 2.02}, "mean_basin_volumes_Å3": {"Ba": 23.0, "Sc": 8.3, "Te": 8.3, "O": 13.9}}, "structure": {"cell": {"a": 5.89, "c": 14.598}, "sites": [["Ba", "2a", 0, 0, 0], ["Ba", "2b", "1/3", "2/3", 0.1515], ["Ba", "2b", "1/3", "2/3", 0.836], ["Sc", "2a", 0, 0, 0.2405], ["Sc", "2b", "1/3", "2/3", 0.5986], ["Te", "2b", "1/3", "2/3", 0.4018], ["O", "6c", 0.1631, 0.8369, 0.6629], ["O", "6c", 0.1765, 0.8235, 0.3286], ["O", "6c", 0.4838, 0.5162, 0.4839]], "relaxed_in": "r²SCAN", "starting_structure": "a guess, made by putting other elements into another crystal's structure, and relaxing or resizing it with learned potentials"}, "ground_state": {"method": "r²SCAN", "program": "our DFT code", "energy_above_hull_meV_per_atom": 0, "magnetic_order": "none"}, "run_times": {"this_property": ["Our DFT code, r²SCAN single point with Bader charges (30 atoms, 147 k-points): 19 s on 16 vCPUs (AMD EPYC)."]}}